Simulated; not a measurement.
{"series": "Pairs of Ge on a site of Al with a defect on a site of O in α-Al2O3, at the charge -1", "what_changes": "the partner", "about": "These values are gathered from the members' own records, and the series may have further members that aren't given here. A pair of members is compared in the methods that have both. The methods disagree on it if two put it in opposite orders, each by more than any stated margin, and it's otherwise too close to tell if one is within that margin. Signs are counted likewise. A percentage is null where the mean size is within the margin. Agreement between methods doesn't show that they're right.", "quantities": [{"quantity": "the relaxation volume with the Fermi level tied to the valence band's edge, in Å³", "methods_and_checks": ["Plane-wave PAW DFT, from supercells' stresses, with each method on its own lattice. Against measurements, and as a share of their mean size, HSE06 missed the volumes of 12 dopants in Si, Ge, GaAs and diamond by 20% on average, the pressure shifts of 16 levels in Si, Ge, GaAs and InP by 19%, and the traceless dipoles of 6 defects in Si and diamond by 26%, with every clear sign right. Most of those levels' shifts are largely the band's own. No other host was checked, and so no oxide or nitride."], "members": [{"member": "C on a site of O", "HSE06": 9.1, "DD-r²SCAN": 8.7, "r²SCAN": 9.1}, {"member": "Cl on a site of O", "HSE06": 25.3, "DD-r²SCAN": 25.0, "r²SCAN": 25.4}, {"member": "a vacancy of O", "HSE06": 9.3, "DD-r²SCAN": 9.2, "r²SCAN": 9.2}], "agreement": {"margin": 0.7, "all methods": {"on_each_member's_sign": {"agree": 3, "disagree": 0}, "on_each_pair's_order": {"agree": 2, "disagree": 0, "too_close_to_tell": 1}}, "DD-r²SCAN against HSE06": {"on_each_member's_sign": {"agree": 3, "disagree": 0}, "on_each_pair's_order": {"agree": 2, "disagree": 0, "too_close_to_tell": 1}, "mean_difference": -0.267, "mean_absolute_difference_as_percent_of_the_mean_size": 1.8, "mean_absolute_difference_in_changes_between_members_as_percent_of_their_mean_size": 1.9}, "r²SCAN against HSE06": {"on_each_member's_sign": {"agree": 3, "disagree": 0}, "on_each_pair's_order": {"agree": 2, "disagree": 0, "too_close_to_tell": 1}, "mean_difference": 0.0, "mean_absolute_difference_as_percent_of_the_mean_size": 0.5, "mean_absolute_difference_in_changes_between_members_as_percent_of_their_mean_size": 1.2}}}]}